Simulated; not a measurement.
{"formula": "Y2BC", "space_group": "C2/m", "property": "orbital make-up of the electronic states", "method": {"name": "r²SCAN+rVV10, with Löwdin's projections of the states", "program": "our DFT code", "known_error": "In our tests on 61 crystals, our DFT code and VASP agreed within 0.05 eV on a centre and 1 point on a share nine times in ten, but another choice of orbitals often changes a share by 10 to 60% of itself, and typically moves a centre by 0.1 eV, or by 0.3 for an early metal's d and 0.7 for a metal's p."}, "notes": ["Our DFT code projects the states on free atoms' orbitals, made orthogonal by Löwdin's method, and our own script averages over energy, so counts and shares are approximate.", "A shell's centre is the mean energy of the middle 80% of its filled states, over all its element's atoms, and its marks are the means around their 10% and 90% points. Its count includes its share of the bonds, so a formally empty shell has one too.", "Energies are from the Fermi level, and states are counted down to −17 eV. A shell may have gaps between its marks, so its centre is a mean and needn't be a level. Weight in a distant band can pull a mark far out, and the centre too.", "Densities of states are of both spins, and are converged to about 5%, except beside narrow peaks and in dips. Those at the Fermi level are averaged over about 0.1 eV, so beside a steep edge they take in its tail.", "The rest of the states lies in shells that aren't named, such as most elements' outer s, or in no orbital, as between the atoms. Most metals' empty p shells aren't projected on, so their neighbours' counts and shares take in part of that weight.", "The d shell of Y is wide enough to take in part of the neighbours' states, so its weight in the filled states and at the Fermi level can be too high."], "caution": "The crystal's structure or ground state is in some doubt; see the notes after the results.", "structure": {"cell": {"a": 12.222, "b": 3.525, "c": 9.186, "beta": 130.09}, "sites": [["Y", "4i", 0.0628, 0, 0.3601], ["Y", "4i", 0.2993, 0, 0.8875], ["B", "4i", 0.4192, 0, 0.3905], ["C", "4i", 0.3739, 0, 0.1954]], "relaxed_in": "r²SCAN+rVV10", "starting_structure": "a guess, made by putting other elements into another crystal's structure, and relaxing or resizing it with learned potentials"}, "values": {"filled_shells": {"Y 4d": {"electrons_per_atom": 1.9, "centre_eV": -2.27, "lower_mark_eV": null, "upper_mark_eV": -0.3}, "B 2p": {"electrons_per_atom": 2.5, "centre_eV": null, "lower_mark_eV": null, "upper_mark_eV": -1.2}, "C 2p": {"electrons_per_atom": 3.3, "centre_eV": -3.39, "lower_mark_eV": -5.6, "upper_mark_eV": -1.4}}, "states_at_the_fermi_level_per_eV_per_atom": 0.4, "mean_states_per_eV_per_atom_in_ranges_from_the_fermi_level": {"−1.5 to 0 eV": 0.49, "−0.3 to 0 eV": 0.4, "0 to 0.3 eV": 0.74, "0 to 1.5 eV": 0.49}, "shares_at_the_fermi_level_percent": {"Y 4d": 74, "B 2p": 9, "C 2p": 7, "the rest": 11}, "states_at_the_fermi_level_per_eV_per_atom_of_its_element": {"Y 4d": 0.6, "B 2p": 0.14, "C 2p": 0.12}}, "ground_state": {"method": "r²SCAN+rVV10", "program": "our DFT code", "energy_above_hull_meV_per_atom": 9, "magnetic_order": "none", "kind_of_order_is_decided_in_this_method": false}, "notes_on_the_results": {"notes": ["Part of B 2p lies far down, among the s bands, which pull its lower mark down to −9.9 eV, and can pull its centre too, which comes out at −4.23 eV, so neither is given as a value.", "Part of Y 4d lies far down, among the s bands, which pull its lower mark down to −7.5 eV, so that isn't given as a value.", "Within 1.5 eV of the Fermi level the density of states, per eV and atom and averaged over about 0.1 eV, is highest (0.87) at +0.20 eV. It stays above half of that from +0.03 to +0.68 eV. Within 1.5 eV of the Fermi level it is lowest (0.33) at +1.05 eV.", "The remaining notes are on the crystal's structure and ground state.", "The magnetic order is undecided, since the lowest states are too close to rank with confidence."]}, "run_times": {"this_property": ["Our DFT code, r²SCAN+rVV10 single point with density of states (8 atoms, 11×11×11 k-mesh, 20×20×20 k-mesh for the density of states): 66 s on 16 vCPUs (AMD EPYC)."]}}